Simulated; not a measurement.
{"formula": "Cu2MnCr3Se8", "space_group": "R-3m", "property": "orbital make-up of the electronic states", "method": {"name": "r²SCAN, with Löwdin's projections of the states", "program": "our DFT code", "known_error": "In our tests on 61 crystals, our DFT code and VASP agreed within 0.05 eV on a centre and 1 point on a share nine times in ten, but another choice of orbitals often changes a share by 10 to 60% of itself, and typically moves a centre by 0.1 eV, or by 0.3 for an early metal's d and 0.7 for a metal's p."}, "notes": ["Our DFT code projects the states on free atoms' orbitals, made orthogonal by Löwdin's method, and our own script averages over energy, so counts and shares are approximate.", "A shell's centre is the mean energy of the middle 80% of its filled states, over all its element's atoms, and its marks are the means around their 10% and 90% points. Its count includes its share of the bonds, so a formally empty shell has one too.", "Energies are from the Fermi level, and states are counted down to −12 eV, or −17 for Cr 3d and Se 4p. A shell may have gaps between its marks, so its centre is a mean and needn't be a level. Weight in a distant band can pull a mark far out, and the centre too.", "Densities of states are of both spins, and are converged to about 5%, except beside narrow peaks and in dips. Those at the Fermi level are averaged over about 0.1 eV, so beside a steep edge they take in its tail.", "The rest of the states lies in shells that aren't named, such as most elements' outer s, or in no orbital, as between the atoms. Most metals' empty p shells aren't projected on, so their neighbours' counts and shares take in part of that weight.", "These states are calculated without spin–orbit coupling, which would split Se 4p.", "The remaining notes are on the crystal's structure and ground state.", "Without a U, r²SCAN can turn an insulating sulfide or selenide with moments into a metal, as r²SCAN did GaV₄S₈ in our tests, though most such metals had no gap in HSE06 either.", "r²SCAN can give a metal moments that are too large, or that the real one lacks, and can choose the wrong order."], "structure": {"cell": {"a": 7.331, "c": 18.055}, "sites": [["Cu", "6c", 0, 0, 0.3733], ["Mn", "3a", 0, 0, 0], ["Cr", "9d", 0.5, 0, 0.5], ["Se", "6c", 0, 0, 0.2421], ["Se", "18h", 0.1571, 0.8429, 0.0857]], "relaxed_in": "r²SCAN", "starting_structure": "a guess, made by putting other elements into another crystal's structure, and relaxing or resizing it with learned potentials"}, "values": {"filled_shells": {"Cu 3d": {"electrons_per_atom": 9.7, "centre_eV": -2.3, "lower_mark_eV": -3.8, "upper_mark_eV": -1.1}, "Mn 3d": {"electrons_per_atom": 5.3, "centre_eV": -3.53, "lower_mark_eV": -4.8, "upper_mark_eV": -1.8}, "Cr 3d": {"electrons_per_atom": 4.8, "centre_eV": -2.21, "lower_mark_eV": -4.9, "upper_mark_eV": -1.0}, "Se 4p": {"electrons_per_atom": 4.6, "centre_eV": -3.19, "lower_mark_eV": -5.2, "upper_mark_eV": -1.0}}, "states_at_the_fermi_level_per_eV_per_atom": 0.3, "mean_states_per_eV_per_atom_in_ranges_from_the_fermi_level": {"−1.5 to 0 eV": 0.77, "−0.3 to 0 eV": 0.36, "0 to 0.3 eV": 0.25, "0 to 1.5 eV": 0.25}, "shares_at_the_fermi_level_percent": {"Se 4p": 66, "Cu 3d": 15, "Cr 3d": 13, "Mn 3d": 3, "the rest": 4}, "states_at_the_fermi_level_per_eV_per_atom_of_its_element": {"Cu 3d": 0.31, "Mn 3d": 0.11, "Cr 3d": 0.18, "Se 4p": 0.34}}, "ground_state": {"method": "r²SCAN", "program": "our DFT code", "energy_above_hull_meV_per_atom": 0, "magnetic_order": "ferromagnetic"}, "notes_on_the_results": {"notes": ["Within 1.5 eV of the Fermi level the density of states, per eV and atom and averaged over about 0.1 eV, is highest (1.67) at the lower end of that range. Within 1.5 eV of the Fermi level it is lowest (0.097) at +0.60 eV."]}, "run_times": {"this_property": ["Our DFT code, r²SCAN single point with density of states (14 atoms, 6×6×6 k-mesh, 11×11×11 k-mesh for the density of states, spin-polarised): 63 s on 16 vCPUs (AMD EPYC)."]}}